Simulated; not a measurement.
{"formula": "BaGeB2Se6", "space_group": "P1", "property": "elastic stiffness", "method": {"name": "r²SCAN, from the stresses under strains of about 1% with the atoms relaxed, at 0 K", "program": "dft", "known_error": "In our tests of r²SCAN on semiconductors and insulators without moments, the bulk modulus was typically 6% from the measured one (167 crystals), and the shear modulus 4%, mostly too high (57)."}, "notes": ["The constants are the independent ones, in Voigt's notation, with x along a and y in the plane of a and b.", "The first three moduli are a polycrystal's, as Hill's means of Reuss's and Voigt's bounds, and they give the sound speeds and the Debye temperature. The hydrostatic bulk modulus is a single crystal's, in the limit of zero pressure. The minimum conductivity is Cahill's estimate of what vibrations alone would carry in the same solid fully disordered, at high temperature, and isn't the crystal's.", "An elastically stable crystal can still have unstable vibrations.", "The remaining notes are on the crystal's structure and ground state.", "The gap in r²SCAN is typically 20 to 30% too narrow, by our tests."], "structure": {"cell": {"a": 6.151, "b": 6.289, "c": 6.422, "alpha": 102.78, "beta": 98.16, "gamma": 100.88}, "sites": [["Ba", "1a", 0, 0, 0], ["Ge", "1a", 0.4555, 0.2016, 0.5928], ["B", "1a", 0.185, 0.6051, 0.4301], ["B", "1a", 0.6118, 0.4665, 0.1904], ["Se", "1a", 0.1144, 0.3165, 0.5376], ["Se", "1a", 0.3106, 0.565, 0.1492], ["Se", "1a", 0.3901, 0.8558, 0.6922], ["Se", "1a", 0.5648, 0.1526, 0.2479], ["Se", "1a", 0.7351, 0.4302, 0.8992], ["Se", "1a", 0.8817, 0.7108, 0.3939]], "relaxed_in": "r²SCAN", "starting_structure": "a guess, made by putting other elements into another crystal's structure, and relaxing or resizing it with learned potentials"}, "values": {"bulk_modulus_GPa": 38.5, "shear_modulus_GPa": 22.3, "young_modulus_GPa": 56.1, "poisson_ratio": 0.26, "elastically_stable": true, "elastic_constants_GPa": {"C11": 91.6, "C12": 15.5, "C13": 22.2, "C22": 84.8, "C23": 12.9, "C33": 73.4, "C44": 18.3, "C55": 30.1, "C66": 12.4, "C14": 0.2, "C15": 0.6, "C16": -2.5, "C24": 4.2, "C25": 1.8, "C26": 3.3, "C34": 4.1, "C35": -6.0, "C36": 0.9, "C45": 4.6, "C46": 5.6, "C56": 0.9}, "density_g_per_cm3": 5.02, "hydrostatic_bulk_modulus_GPa": 37.9, "bulk_modulus_bounds_GPa": [37.9, 39.0], "shear_modulus_bounds_GPa": [19.2, 25.4], "universal_anisotropy_index": 1.7, "bulk_over_shear_modulus": 1.72, "young_moduli_along_x_y_z_GPa": [82.2, 79.6, 64.5], "linear_compressibilities_along_x_y_z_per_TPa": [6.85, 9.15, 10.4], "longitudinal_sound_speed_km_per_s": 3.69, "transverse_sound_speed_km_per_s": 2.11, "mean_sound_speed_km_per_s": 2.34, "debye_temperature_K": 244, "minimum_lattice_thermal_conductivity_W_per_m_K": 0.54}, "ground_state": {"method": "r²SCAN", "program": "dft", "energy_above_hull_meV_per_atom": 0, "magnetic_order": "none"}, "run_times": {"this_property": ["r²SCAN relaxation in a fixed cell for the elastic constants, 13 runs (10 atoms, 96 k-points): from 20 s (3 steps) to 54 s (6 steps) on 16 vCPUs (AMD EPYC), summing to 8.1 min."]}}